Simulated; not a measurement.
{"formula": "Mn8N", "space_group": "I4/mmm", "property": "magnetocrystalline anisotropy and orbital moments", "method": {"name": "r²SCAN with spin–orbit coupling, in the projected form, by second variation, summed by tetrahedra, without the spins' canting", "program": "dft", "known_error": "On 20 ferromagnetic metals in our tests, given their measured structures and orders, it had the measured easy direction for 16 and the anisotropy constant within a factor of two for 10, but another order can reverse its sign. r²SCAN has no unique form for spins that can tilt. On 60 random magnets with small cells, in the DFT code but with smearing, older PAW data and coarser k-meshes, the spin–orbit part in its multicollinear form, which we trust less, differed from the projected form's by a median of 21%, and had the other sign for 6."}, "notes": ["These values belong to the calculated collinear order, which may well not be the real one, and another order would have others.", "The remaining notes are on the crystal's structure and ground state.", "r²SCAN can give a metal moments that are too large, or that the real one lacks, and can choose the wrong order.", "r²SCAN's large moments on Mn made several metals' volumes over 5% too large in our tests."], "caution": "The crystal's structure or ground state is in some doubt; see the notes after the results.", "structure": {"cell": {"a": 6.128, "c": 6.517}, "sites": [["Mn", "4d", 0, 0.5, 0.25], ["Mn", "4e", 0, 0, 0.2977], ["Mn", "8h", 0.2362, 0.2362, 0], ["N", "2a", 0, 0, 0]], "relaxed_in": "r²SCAN", "starting_structure": "a guess, made by putting other elements into another crystal's structure, and relaxing or resizing it with learned potentials"}, "values": {"anisotropy_constant_MJ_per_m3": -0.11, "anisotropy_energy_meV_per_magnetic_atom": -0.011, "easy_plane_at_right_angles_to": "c", "direction_is_clear_of_the_k_point_error": true, "orbital_moments_μB": {"spins along c": {"Mn1": 0.007, "Mn2": 0.009, "Mn3": 0.006, "N": -0.003}, "spins along a": {"Mn1": 0.006, "Mn2": 0.004, "Mn3": 0.007, "N": 0.001}}}, "ground_state": {"method": "r²SCAN", "program": "dft", "energy_above_hull_meV_per_atom": 14, "magnetic_order": "ferrimagnetic"}, "notes_on_the_results": {"notes": ["In the calculated order, spins are opposed in all of the Mn2–Mn3 pairs at 2.64 Å and in all of the Mn1–Mn3 pairs at 2.71 Å. An element's sites are numbered as they come in the structure. The real crystal's pattern can be another.", "Spin–orbit coupling is added to the collinear state by second variation. In r²SCAN the spin moments within atomic spheres are Mn1 3.97, Mn2 3.02, Mn3 −3.30, N 0.05 μB.", "The spins lie in the plane at right angles to c. Along c they cost 0.0106 meV per magnetic atom more, so K = −0.111 MJ/m³, to within about 0.014 from the k-points and how they are summed.", "In meV per magnetic atom, the energy along a less that along c is made of +0.0104 from spin–orbit coupling in second variation with smearing, −0.0027 from removing the smearing and −0.0183 from the dipolar fields between the atoms (without a sample's shape). Half the change in each element's spin–orbit energy is Mn +0.0106, N −0.0005. That splits what two elements cause together equally between them, and would add up to the first part if second order were exact.", "Orbital moments are means over a site's atoms, projected on orthogonalised (Löwdin) atomic orbitals, in second variation, and positive where parallel to the atom's spin.", "The dipolar part is summed over the spin density of the run without spin–orbit coupling. It leaves out each atom's field on itself, taking an atom to be all the points that lie nearest to it. With touching spheres as the atoms, it would be −0.0181 meV per magnetic atom, in place of −0.0183.", "In its projected form, r²SCAN sees the spin density only along the direction that is being tested, so a tilt of the spins away from that direction has no exchange field. Symmetry lets the spins cant when they lie along some of these directions. The projected form leaves out the energy of that canting, which can exceed the whole anisotropy, and reverse its sign.", "The finest k-mesh has 2,744 points. The directions' energies are summed on it by tetrahedra, which have no smearing but converge more slowly with the k-mesh. The density, the spin and orbital moments and the elements' shares have a Gaussian smearing of 0.1 eV. The PAW data and the cutoff, of 561 eV, are the defaults of the DFT code.", "The anisotropy is for 0 K, and includes the dipolar energy. We haven't tested the orbital moments against measurements. The anisotropy belongs to the distorted crystal, and can be quite different in space group Fm-3m, with which the relaxation began.", "The remaining notes are on the crystal's structure and ground state.", "The crystal's relaxation moved far from the starting structure.", "The crystal's relaxation began in space group Fm-3m with 9 atoms in the primitive cell, and didn't keep that symmetry.", "Against the structure on which the magnetic orders were first compared, the lowest one's relaxation strains the crystal by up to 17.3% and shifts atoms by up to 0.35 Å."]}, "run_times": {"this_property": ["r²SCAN single point (9 atoms, 7×7×7 k-mesh, spin-polarised): 18 s on 4 vCPUs (Intel Xeon).", "NumPy and SciPy, dipolar sum over the spin density: 6 s on 4 vCPUs (Intel Xeon).", "r²SCAN single point with force-theorem magnetic anisotropy, continued from the converged state (9 atoms, 7×7×7 k-mesh, 14×14×14 k-mesh for the non-self-consistent bands, spin-polarised): 3.1 min on 4 vCPUs (Intel Xeon).", "Together these used 14 vCPU-minutes."]}}